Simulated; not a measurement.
{"property": "ideal tensile strength", "host": "Pd2Si", "host_structure": "Fe2P-type", "load": "tension along [0 0 0 1]", "series": ["Ideal strengths of Fe2P-type Pd2Si", "The ideal strength of Fe2P-type crystals in tension along [0 0 0 1]"], "definition": "The crystal is stretched along [0 0 0 1], which is z, with its atoms and the other five stresses relaxed. The x axis is along [2 -1 -1 0]. The ideal strength is the first peak of the true stress against the engineering strain, along a path that keeps the cell's periodicity and the symmetry that the load leaves. It is an upper bound for a crystal with no defects, and real ones usually fail far below it.", "method": "r²SCAN, PBEsol and RPBE each relaxed the crystal and followed its own path, in VASP 6.6.1 (a patched build), in a cell of 9 atoms with 1,024 k-points and Methfessel–Paxton smearing of 0.2 eV. All values are from plane waves to 600 eV and the PAW datasets Pd_sv_GW and Si. Stresses were corrected for the basis's Pulay stress. An optimiser of ours relaxed whatever the load's symmetry leaves free, until what was left should change the stress by about 1% or 0.02 GPa, though a point, even the peak, can be some 6% high where the crystal is about to give way. The highest point was then nudged, within that symmetry, and relaxed again more tightly. A fall of under 2% or 0.12 GPa isn't counted as a peak. The peak is the highest calculated point, so its strain can be off by half a step, and its stress can be about 2% low. The runs had no spin, and at the highest stress a start from parallel moments found no lower state. r²SCAN's path was tested near its highest stress, and further back if it was unstable there. The test took the phonons by finite displacements (Phonopy), at the 2 wavevectors of a supercell of 18 atoms with 216 k-points, and long waves in every direction from the elastic constants under that stress. It misses instabilities at other wavevectors, and any that has healed by that strain. Wavevectors are in the conventional cell's reciprocal vectors. A long wave's stiffness isn't given where a phonon at Γ is imaginary. There is no spin–orbit coupling, zero-point motion or temperature.", "known_errors": "On the cases calculated so far, the main method missed its check against published measurements, most of them taken from abstracts or at second hand: the limit in tension should be at least the strength of the best whiskers, nanowires and sheets, and was 2.4 times that at the median of 31 axes. But it was over 10% below in 5, mostly fcc metals along [1 1 0], whose measurements are themselves doubtful. Over all, the order was right in 84% of the pairs whose measurements differ by over 30%. In a sample of cases, a finer k-mesh with less smearing moved most peaks by under 1%, but several metals' by up to 7%. Where a curve pauses, the mesh can also decide whether that pause counts as the first peak, and so change the value severalfold. Single points in a second code, our DFT code, on the same structures gave most peak stresses within 2%, and all over 1 GPa within 6%. A metal's first slope is less certain than its peak. ", "peak_stress_GPa": {"r2SCAN": 23.7, "PBEsol": 26.9, "RPBE": 20.4}, "agreement": "The methods span 6.5 GPa, or 27% of their mean size.", "strain_at_the_peak_percent": {"r2SCAN": 42.5, "PBEsol": 45.0, "RPBE": 40.0}, "how_the_path_ends": {"r2SCAN, PBEsol and RPBE": "The stress passes through a smooth peak."}, "earlier_instability": "In r²SCAN the path becomes unstable at about 12.1% strain and 10.1 GPa, which is 42% of its highest stress, by a soft phonon at Γ. Beyond that the crystal would leave this path. It may fail there, or turn into a less symmetric form that carries more, which wasn't followed.", "peak_stress_over_modulus_under_this_load_r2SCAN": 0.338, "unstrained_crystal": {"space_group": "P-62m (189)", "conventional_cell_to_which_the_indices_refer": {"r2SCAN": {"a_ang": 6.476, "c_ang": 3.498, "gamma": 120.0}, "PBEsol": {"a_ang": 6.469, "c_ang": 3.449, "gamma": 120.0}, "RPBE": {"a_ang": 6.57, "c_ang": 3.543, "gamma": 120.0}}, "modulus_under_this_load_from_the_elastic_constants_r2SCAN_GPa": 70, "the_same_from_a_parabola_through_the_path's_first_three_points_r2SCAN_GPa": 62, "structure_r2SCAN": {"cell_ang": [[6.476, 0.0, 0.0], [-3.238, 5.609, 0.0], [0.0, 0.0, 3.498]], "atoms_ang": ["Pd 1.715 0.000 0.000", "Pd -0.858 1.485 0.000", "Pd 2.381 4.123 0.000", "Pd 3.929 0.000 1.749", "Pd -1.964 3.402 1.749", "Pd 1.274 2.206 1.749", "Si 0.000 3.739 0.000", "Si 3.238 1.870 0.000", "Si 0.000 0.000 1.749"]}}, "path_r2SCAN": {"columns": ["strain_percent", "stress_GPa", "energy_meV_per_atom", "volume_change_percent", "strain_along_x_percent", "strain_along_y_percent", "the_Pd–Si_bond_that_stretches_most_ang"], "rows": ["0.0 | 0.0 | 0.0 | 0.0 | 0.0 | 0.0 | 2.45", "1.0 | 0.68 | 0.3 | 0.2 | -0.4 | -0.4 | 2.456", "2.5 | 1.86 | 2.0 | 0.6 | -0.9 | -0.9 | 2.465", "5.0 | 3.69 | 8.1 | 1.2 | -1.8 | -1.8 | 2.482", "7.5 | 5.76 | 17.9 | 1.9 | -2.6 | -2.6 | 2.503", "10.0 | 8.17 | 32.4 | 2.8 | -3.3 | -3.3 | 2.527", "12.5 | 10.5 | 51.5 | 3.7 | -4.0 | -4.0 | 2.552", "15.0 | 12.7 | 75.0 | 4.7 | -4.6 | -4.6 | 2.579", "17.5 | 14.9 | 102.7 | 5.8 | -5.1 | -5.1 | 2.607", "20.0 | 16.9 | 134.4 | 7.0 | -5.6 | -5.6 | 2.637", "22.5 | 18.7 | 169.3 | 8.3 | -6.0 | -6.0 | 2.667", "25.0 | 20.1 | 207.1 | 9.6 | -6.4 | -6.4 | 2.698", "27.5 | 21.3 | 247.1 | 11.0 | -6.7 | -6.7 | 2.73", "30.0 | 22.1 | 288.6 | 12.4 | -7.0 | -7.0 | 2.762", "32.5 | 22.6 | 331.2 | 13.7 | -7.3 | -7.3 | 2.794", "35.0 | 23.1 | 374.5 | 15.2 | -7.6 | -7.6 | 2.828", "37.5 | 23.4 | 418.4 | 16.8 | -7.9 | -7.9 | 2.861", "40.0 | 23.6 | 462.5 | 18.3 | -8.1 | -8.1 | 2.896", "42.5 | 23.7 | 506.7 | 20.0 | -8.2 | -8.2 | 2.932", "45.0 | 23.6 | 550.8 | 21.8 | -8.4 | -8.4 | 2.968", "47.5 | 23.3 | 594.3 | 23.5 | -8.5 | -8.5 | 3.003", "50.0 | 22.8 | 637.0 | 25.1 | -8.7 | -8.7 | 3.04"]}, "tests_of_stability_r2SCAN": {"columns": ["strain_percent", "lowest_phonon", "stiffness_of_the_softest_long_wave_GPa"], "rows": ["10.0 | 1.00 THz at Γ | 18.3", "12.5 | 0.45i THz at Γ | –", "15.0 | 2.05i THz at Γ | –", "22.5 | 3.88i THz at Γ | –", "35.0 | 5.37i THz at q = (0, 0, 0.5) | –"]}, "path_PBEsol_strain_percent_and_stress_GPa": "0.0 0.0; 1.0 0.72; 2.5 1.76; 5.0 3.77; 7.5 5.64; 10.0 8.14; 12.5 10.6; 15.0 13.0; 17.5 15.4; 20.0 17.7; 22.5 19.8; 25.0 21.5; 27.5 23.0; 30.0 24.1; 32.5 25.0; 35.0 25.7; 37.5 26.3; 40.0 26.6; 42.5 26.9; 45.0 26.9; 47.5 26.7; 50.0 26.3", "path_RPBE_strain_percent_and_stress_GPa": "0.0 -0.01; 1.0 0.6; 2.5 1.57; 5.0 3.25; 7.5 4.88; 10.0 6.93; 12.5 8.92; 15.0 10.8; 17.5 12.7; 20.0 14.5; 22.5 16.0; 25.0 17.2; 27.5 18.2; 30.0 19.0; 32.5 19.5; 35.0 20.0; 37.5 20.2; 40.0 20.4; 42.5 20.3; 45.0 20.2; 47.5 19.9", "at_the_highest_stress_r2SCAN": {"space_group": "P-62m (189)", "stresses_xx_yy_zz_yz_xz_xy_GPa_tension_positive": [-0.03, -0.03, 23.7, 0.0, 0.0, 0.0], "bonds_in_the_cell_with_their_lengths_unstrained_and_here_ang": ["6 Pd–Si: 2.45 to 2.93", "12 Pd–Si: 2.65 to 3.09", "6 Pd–Pd: 2.82 to 3.24", "12 Pd–Pd: 2.85 to 3.23", "6 Pd–Si: 2.41 to 2.23", "3 Pd–Si: 2.55 to 2.33"], "new_neighbours_ang": ["3 Pd–Pd: 2.67"], "structure": {"cell_ang": [[5.943, 0.0, 0.0], [-2.972, 5.147, 0.0], [0.0, 0.0, 4.984]], "atoms_ang": ["Pd 1.544 0.000 0.000", "Pd -0.772 1.337 0.000", "Pd 2.200 3.810 0.000", "Pd 3.609 0.000 2.492", "Pd -1.805 3.126 2.492", "Pd 1.167 2.022 2.492", "Si 0.000 3.431 0.000", "Si 2.972 1.716 0.000", "Si 0.000 0.000 2.492"]}}, "run_times": ["r²SCAN relaxation of the crystal, in VASP (9 atoms): 1,000 s on 32 vCPUs (Intel Xeon).", "r²SCAN relaxations along the path, in VASP, 2 runs (9 atoms): 1,258 to 1,290 s each on 32 vCPUs (Intel Xeon).", "r²SCAN single point at the peak, and a trial of moments, in VASP (9 atoms): 300 s on 32 vCPUs (Intel Xeon).", "r²SCAN phonons and stiffness of the unstrained crystal, in VASP (18 atoms): 6,160 s on 32 vCPUs (Intel Xeon).", "r²SCAN phonons and stiffness of the strained crystal, in VASP, 5 runs (18 atoms): 5,421 to 8,719 s each on 32 vCPUs (AMD EPYC, Intel Xeon).", "PBEsol relaxation of the crystal, in VASP (9 atoms): 228 s on 32 vCPUs (Intel Xeon).", "PBEsol relaxations along the path, in VASP (9 atoms): 1,170 s on 32 vCPUs (AMD EPYC).", "RPBE relaxation of the crystal, in VASP (9 atoms): 246 s on 32 vCPUs (Intel Xeon).", "RPBE relaxations along the path, in VASP, 2 runs (9 atoms): 781 to 1,264 s each on 32 vCPUs (AMD EPYC)."]}